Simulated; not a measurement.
{"series": "The slip by 1/2[1 -1 0] on (1 1 1) in L1₂ Cu3Au, by biaxial strain", "what_changes": "the biaxial strain", "about": "These values are gathered from the members' own records, and the series may have further members that aren't given here. A pair of members is compared in the methods that have both. The methods disagree on it if two put it in opposite orders, each by more than any stated margin, and it's otherwise too close to tell if one is within that margin. Signs are counted likewise. A percentage is null where the mean size is within the margin. Agreement between methods doesn't show that they're right.", "quantities": [{"quantity": "the highest energy on the straight path, in mJ/m²", "methods_and_checks": [{"for": ["−2% of biaxial strain", "+2% of biaxial strain"], "about": "r²SCAN relaxed a member in our DFT code, with plane waves and PAW, and any other functional is a single point on that structure, scaled to its own volume but for HSE06 and TASK. The strain lies in the fault's plane, and the crystal is free along the normal. The energy of slip hasn't been checked against measurements. The effect of strain or of carriers hasn't been checked against measurements."}, {"for": ["none"], "about": "r²SCAN relaxed a member in our DFT code, with plane waves and PAW, and any other functional is a single point on that structure, scaled to its own volume but for HSE06 and TASK. The energy of slip hasn't been checked against measurements."}], "members": [{"member": "−2% of biaxial strain", "r2SCAN": 457.0, "PBEsol": 486.0, "RPBE": 380.0, "LDA": 507.0, "r2SCAN in VASP": 449.0}, {"member": "none", "r2SCAN": 518.0, "PBEsol": 551.0, "RPBE": 428.0, "LDA": 581.0}, {"member": "+2% of biaxial strain", "r2SCAN": 576.0, "PBEsol": 614.0, "RPBE": 472.0, "LDA": 653.0}], "agreement": {"margin": 5.0, "all methods": {"on_each_member's_sign": {"agree": 3, "disagree": 0}, "on_each_pair's_order": {"agree": 3, "disagree": 0}}, "PBEsol against r2SCAN": {"on_each_member's_sign": {"agree": 3, "disagree": 0}, "on_each_pair's_order": {"agree": 3, "disagree": 0}, "mean_difference": 33.3, "mean_absolute_difference_as_percent_of_the_mean_size": 6.4, "mean_absolute_difference_in_changes_between_members_as_percent_of_their_mean_size": 7.6}, "RPBE against r2SCAN": {"on_each_member's_sign": {"agree": 3, "disagree": 0}, "on_each_pair's_order": {"agree": 3, "disagree": 0}, "mean_difference": -90.3, "mean_absolute_difference_as_percent_of_the_mean_size": 17.5, "mean_absolute_difference_in_changes_between_members_as_percent_of_their_mean_size": 22.7}, "LDA against r2SCAN": {"on_each_member's_sign": {"agree": 3, "disagree": 0}, "on_each_pair's_order": {"agree": 3, "disagree": 0}, "mean_difference": 63.3, "mean_absolute_difference_as_percent_of_the_mean_size": 12.3, "mean_absolute_difference_in_changes_between_members_as_percent_of_their_mean_size": 22.7}}}, {"quantity": "the highest energy on the path that relaxes sideways, in mJ/m²", "methods_and_checks": [{"for": ["−2% of biaxial strain", "+2% of biaxial strain"], "about": "r²SCAN relaxed a member in our DFT code, with plane waves and PAW, and any other functional is a single point on that structure, scaled to its own volume but for HSE06 and TASK. The strain lies in the fault's plane, and the crystal is free along the normal. The energy of slip hasn't been checked against measurements. The effect of strain or of carriers hasn't been checked against measurements."}, {"for": ["none"], "about": "r²SCAN relaxed a member in our DFT code, with plane waves and PAW, and any other functional is a single point on that structure, scaled to its own volume but for HSE06 and TASK. The energy of slip hasn't been checked against measurements."}], "members": [{"member": "−2% of biaxial strain", "r2SCAN": 258.0, "PBEsol": 260.0, "RPBE": 205.0, "LDA": 277.0, "r2SCAN in VASP": 256.0}, {"member": "none", "r2SCAN": 290.0, "PBEsol": 295.0, "RPBE": 229.0, "LDA": 318.0}, {"member": "+2% of biaxial strain", "r2SCAN": 322.0, "PBEsol": 332.0, "RPBE": 252.0, "LDA": 361.0}], "agreement": {"margin": 5.0, "all methods": {"on_each_member's_sign": {"agree": 3, "disagree": 0}, "on_each_pair's_order": {"agree": 3, "disagree": 0}}, "PBEsol against r2SCAN": {"on_each_member's_sign": {"agree": 3, "disagree": 0}, "on_each_pair's_order": {"agree": 3, "disagree": 0}, "mean_difference": 5.67, "mean_absolute_difference_as_percent_of_the_mean_size": 2.0, "mean_absolute_difference_in_changes_between_members_as_percent_of_their_mean_size": 12.5}, "RPBE against r2SCAN": {"on_each_member's_sign": {"agree": 3, "disagree": 0}, "on_each_pair's_order": {"agree": 3, "disagree": 0}, "mean_difference": -61.3, "mean_absolute_difference_as_percent_of_the_mean_size": 21.1, "mean_absolute_difference_in_changes_between_members_as_percent_of_their_mean_size": 26.6}, "LDA against r2SCAN": {"on_each_member's_sign": {"agree": 3, "disagree": 0}, "on_each_pair's_order": {"agree": 3, "disagree": 0}, "mean_difference": 28.7, "mean_absolute_difference_as_percent_of_the_mean_size": 9.9, "mean_absolute_difference_in_changes_between_members_as_percent_of_their_mean_size": 31.3}}}]}